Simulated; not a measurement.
{"subject": "Diffusion of Cu's own atoms along the Σ5 (210)[001] symmetric tilt boundary of Cu (fcc)", "series": ["Solutes and the host's own atoms diffusing along the Σ5 (210)[001] symmetric tilt boundary of Cu (fcc), in which the moving element changes", "Diffusion of the host's own atoms along grain boundaries of Cu (fcc), in which the boundary changes", "Diffusion of the host's own atoms along the Σ5 (210)[001] symmetric tilt boundary of metals, in which the host changes"], "method": "Plane-wave PAW r²SCAN, at a cutoff of 450 eV, with no spin–orbit coupling, zero-point energy, tunnelling or entropy. The periodic cell has 180 sites and one defect, 8.8 Å from its images. Its size is fixed, as are the atoms at its second boundary, 12.3 Å away. The perfect crystal's cell has 108 sites, and meshes that are about as dense. A learned potential proposed the defect's forms and the hops between them, some of several atoms at once, within about 4.5 Å of the boundary. An optimiser of ours then relaxed on r²SCAN's forces the forms that might be lowest, and the forms and saddles of the lowest routes, aiming at 0.03 eV/Å, on 4 k-points and with a Gaussian smearing of 0.25 eV. Those runs had no spin. Each relaxed hop was traced from end to end, in steps that move no atom by more than about 1 Å, so a short one may have no points but its ends and its top. No frequencies were calculated. Each energy is a single point on 27 k-points, with a search for lower electronic states, extrapolated from a smearing of 0.15 eV. There the program solves a few k-points and interpolates to the rest, and the search's trials take a coarser mesh. The other methods are such single points on r²SCAN's deciding structures, on 27 k-points, scaled to their own volume of Cu: PBEsol (360 eV, lengths × 0.9964) and RPBE (360 eV, lengths × 1.0269). Lengths, charges and moments are r²SCAN's. A route is a chain of hops that carries the defect on without end, at least partly along the named direction, and its migration barrier is its highest point over that defect's lowest form. An activation energy adds the cost of forming that defect, with the host's atoms taken from or given to the perfect crystal.", "known_errors": "In random cases without a gap, a second search, twice as hard and on another potential, changed the easiest direction's value by 0.03 eV on average (2% of the mean value), and by over 0.1 eV in 4 of 32, and the other direction's by 0.02 eV on average (1% of the mean value), and by over 0.1 eV in 3 of 32. In tests, mostly of metals' grain boundaries, a new search in a cell of about twice the area changed the easiest direction's value by 0.15 eV on average (8% of the mean value), and by over 0.1 eV in 7 of 12, and the other direction's by 0.13 eV on average (6% of the mean value), and by over 0.1 eV in 3 of 11. One ordered boundary or interface at 0 K isn't a real one, which is more disordered and has many routes.", "lab_check": "This sort missed its lab check, of activation energies in metals. Differences between guests in one metal were off by 0.41 eV, or 148% of their measured size. Differences between metals' self-diffusion were off by 0.50 eV, or 54% of their measured size. Most guests' measurements are of the triple product, which includes segregation, and were compared with the route's top over the guest in the perfect crystal. The median of three of our higher-energy boundaries stood for a polycrystal. Each was taken in its easiest direction, though a real polycrystal needs the harder ones too.", "clean_boundary": {"method": "r²SCAN", "crystal": "fcc", "sigma": 5, "disorientation_deg": 36.87, "energy_J_m2": 0.999, "excess_volume_A": 0.35, "work_of_separation_J_m2": 2.86, "roomiest_hole_radius_A": 2.02, "roomiest_hole_radius_in_the_bulk_A": 1.79, "repeat_in_coincidence_cells": 1, "found_by": "A search of 1,082 trials on interatomic potentials, ranked by the learned PET-MAD, varied the grains' slide, the boundary's number of atoms and its repeat, at the crystal's composition. r²SCAN relaxed the lowest candidates, and this is the lowest of those that ended soundly, or the simplest that ties with it."}, "in_the_perfect_crystal": [{"defect": "the Cu vacancy", "searched": {"PET-MAD": {"starts": 5, "forms": 1, "paths": 1}, "r²SCAN": {"forms": 1, "paths": 1}}, "forms": [{"form": "A", "emptiest_Cu_site_before_it_was_emptied": {"neighbours_A": {"Cu": [2.53, 2.53, 2.53, 2.53, 2.53, 2.53, 2.53, 2.53, 2.53, 2.53, 2.53, 2.53]}, "next_atom_beyond_those_A": 3.58, "Voronoi_volume_A3": 11.4}, "nearest_atom_to_that_site_now_A": 2.5, "over_the_lowest_form_eV": {"r²SCAN": 0.0}}], "formation_energy_eV": {"r²SCAN": 1.16, "PBEsol": 1.26, "RPBE": 1.01}, "main_hops": [{"hop": 1, "between_forms": ["A", "A"], "atoms_that_move_A": [["Cu", 2.47]], "Cu_at_the_top": {"neighbours_A": {"Cu": [2.34, 2.34, 2.34, 2.34, 2.71, 2.72, 2.72, 2.72]}, "next_atom_beyond_those_A": 3.31, "Voronoi_volume_A3": 14.4, "Bader_charge_e": 0.08}, "top_over_its_two_ends_eV": {"r²SCAN": [0.8, 0.8]}, "top_over_the_lowest_form_eV": {"r²SCAN": 0.8}}], "lowest_route_in_any_direction": {"hops_in_a_repeat": 1, "repeat_A": 2.53, "highest_hop": 1, "migration_barrier_eV": {"r²SCAN": 0.8, "PBEsol": 0.81, "RPBE": 0.69}}}, {"defect": "the Cu interstitial", "searched": {"PET-MAD": {"starts": 36, "forms": 2, "paths": 381}, "r²SCAN": {"forms": 1, "paths": 1, "further_tops_looked_at": 4}}, "forms": [{"form": "A", "Cu_atom_farthest_off_a_site": {"neighbours_A": {"Cu": [2.1, 2.23, 2.23, 2.23, 2.23, 2.5, 2.64, 2.64, 2.64, 2.64]}, "next_atom_beyond_those_A": 3.61, "Voronoi_volume_A3": 10.1, "from_the_nearest_Cu_site_A": 1.05, "Bader_charge_e": -0.12}, "host_atoms_well_off_their_sites": 2, "over_the_lowest_form_eV": {"r²SCAN": 0.0}}], "formation_energy_eV": {"r²SCAN": 3.5, "PBEsol": 3.62, "RPBE": 3.05}, "main_hops": [{"hop": 1, "between_forms": ["A", "A"], "atoms_that_move_A": [["Cu", 1.7], ["Cu", 1.7], ["Cu", 1.02], ["Cu", 1.01]], "Cu_at_the_top": {"neighbours_A": {"Cu": [2.13, 2.14, 2.21, 2.21, 2.32, 2.32, 2.59, 2.59]}, "next_atom_beyond_those_A": 3.11, "Voronoi_volume_A3": 10.1, "Bader_charge_e": -0.12}, "top_over_its_two_ends_eV": {"r²SCAN": [0.13, 0.13]}, "top_over_the_lowest_form_eV": {"r²SCAN": 0.13}}], "lowest_route_in_any_direction": {"hops_in_a_repeat": 2, "repeat_A": 7.15, "highest_hop": 1, "migration_barrier_eV": {"r²SCAN": 0.13, "PBEsol": 0.14, "RPBE": 0.12}}}], "at_the_boundary": [{"defect": "the Cu vacancy", "searched": {"PET-MAD": {"starts": 30, "forms": 7, "paths": 37}, "r²SCAN": {"forms": 7, "paths": 3, "further_tops_looked_at": 6}}, "forms": [{"form": "A", "emptiest_Cu_site_before_it_was_emptied": {"height_A": 1.13, "neighbours_A": {"Cu": [2.27, 2.4, 2.44, 2.44, 2.45, 2.45, 2.47, 2.62, 2.62, 2.7]}, "next_atom_beyond_those_A": 3.44, "Voronoi_volume_A3": 11.8}, "nearest_atom_to_that_site_now_A": 1.65, "over_the_lowest_form_eV": {"r²SCAN": 0.0}}, {"form": "B", "emptiest_Cu_site_before_it_was_emptied": {"height_A": 1.67, "neighbours_A": {"Cu": [2.45, 2.45, 2.47, 2.53, 2.53, 2.59, 2.6, 2.6, 2.6, 2.61, 2.61]}, "next_atom_beyond_those_A": 3.34, "Voronoi_volume_A3": 12.5}, "nearest_atom_to_that_site_now_A": 1.29, "host_atoms_well_off_their_sites": 5, "over_the_lowest_form_eV": {"r²SCAN": 0.28}}, {"form": "C", "emptiest_Cu_site_before_it_was_emptied": {"height_A": 2.56, "neighbours_A": {"Cu": [2.44, 2.44, 2.51, 2.52, 2.52, 2.53, 2.53, 2.54, 2.57, 2.57, 2.59, 2.65]}, "next_atom_beyond_those_A": 3.46, "Voronoi_volume_A3": 11.5}, "nearest_atom_to_that_site_now_A": 1.96, "over_the_lowest_form_eV": {"r²SCAN": 0.58}}, {"form": "D", "emptiest_Cu_site_before_it_was_emptied": {"height_A": 1.67, "neighbours_A": {"Cu": [2.45, 2.45, 2.47, 2.53, 2.53, 2.59, 2.6, 2.6, 2.6, 2.61, 2.61]}, "next_atom_beyond_those_A": 3.34, "Voronoi_volume_A3": 12.5}, "nearest_atom_to_that_site_now_A": 2.23, "over_the_lowest_form_eV": {"r²SCAN": 0.62}}, {"form": "E", "emptiest_Cu_site_before_it_was_emptied": {"height_A": 3.4, "neighbours_A": {"Cu": [2.4, 2.5, 2.5, 2.5, 2.51, 2.51, 2.51, 2.53, 2.57, 2.57, 2.61, 2.61]}, "next_atom_beyond_those_A": 3.54, "Voronoi_volume_A3": 11.4}, "nearest_atom_to_that_site_now_A": 2.18, "over_the_lowest_form_eV": {"r²SCAN": 0.65}}, {"form": "F", "emptiest_Cu_site_before_it_was_emptied": {"height_A": 4.16, "neighbours_A": {"Cu": [2.5, 2.5, 2.52, 2.52, 2.53, 2.53, 2.53, 2.53, 2.54, 2.55, 2.55, 2.6]}, "next_atom_beyond_those_A": 3.44, "Voronoi_volume_A3": 11.5}, "nearest_atom_to_that_site_now_A": 2.46, "over_the_lowest_form_eV": {"r²SCAN": 0.7}}, {"form": "G", "emptiest_Cu_site_before_it_was_emptied": {"height_A": 0.0, "neighbours_A": {"Cu": [2.6, 2.6, 2.6, 2.6, 2.62, 2.62, 2.62, 2.62, 2.65, 2.65, 2.7, 2.7]}, "next_atom_beyond_those_A": 3.55, "Voronoi_volume_A3": 13.3}, "nearest_atom_to_that_site_now_A": 2.58, "over_the_lowest_form_eV": {"r²SCAN": 0.88}}], "formation_energy_eV": {"r²SCAN": 0.45, "PBEsol": 0.45, "RPBE": 0.36}, "main_hops": [{"hop": 1, "between_forms": ["B", "A"], "atoms_that_move_A": [["Cu", 1.41], ["Cu", 1.17], ["Cu", 0.89]], "Cu_at_the_top": {"height_A": 1.17, "neighbours_A": {"Cu": [2.34, 2.38, 2.42, 2.43, 2.49, 2.51, 2.64, 2.65, 2.77]}, "next_atom_beyond_those_A": 3.04, "Voronoi_volume_A3": 12.9, "Bader_charge_e": 0.0}, "top_over_its_two_ends_eV": {"r²SCAN": [0.01, 0.29]}, "top_over_the_lowest_form_eV": {"r²SCAN": 0.29}}, {"hop": 2, "between_forms": ["A", "B"], "atoms_that_move_A": [["Cu", 1.46], ["Cu", 1.16], ["Cu", 0.9], ["Cu", 0.87]], "Cu_at_the_top": {"height_A": 1.17, "neighbours_A": {"Cu": [2.35, 2.38, 2.44, 2.47, 2.48, 2.51, 2.62, 2.72, 2.81, 2.95]}, "next_atom_beyond_those_A": 3.19, "Voronoi_volume_A3": 13.0, "Bader_charge_e": 0.01}, "top_over_its_two_ends_eV": {"r²SCAN": [0.32, 0.04]}, "top_over_the_lowest_form_eV": {"r²SCAN": 0.32}}, {"hop": 3, "between_forms": ["A", "A"], "atoms_that_move_A": [["Cu", 2.37], ["Cu", 2.25]], "Cu_at_the_top": {"height_A": 1.33, "neighbours_A": {"Cu": [2.35, 2.37, 2.4, 2.42, 2.51, 2.52, 2.59, 2.75, 2.83, 2.89]}, "next_atom_beyond_those_A": 3.04, "Voronoi_volume_A3": 12.5, "Bader_charge_e": 0.01}, "top_over_its_two_ends_eV": {"r²SCAN": [0.35, 0.35]}, "top_over_the_lowest_form_eV": {"r²SCAN": 0.35}}], "lowest_route_along_[001]": {"hops_in_a_repeat": 2, "repeat_A": {"[001]": 3.58, "[1-20]": 0.0}, "highest_hop": 2, "migration_barrier_eV": {"r²SCAN": 0.32, "PBEsol": 0.3, "RPBE": 0.25}}, "lowest_route_along_[1-20]": {"hops_in_a_repeat": 1, "repeat_A": {"[001]": 1.79, "[1-20]": 4.0}, "highest_hop": 3, "migration_barrier_eV": {"r²SCAN": 0.35, "PBEsol": 0.32, "RPBE": 0.28}}}, {"defect": "the Cu interstitial", "searched": {"PET-MAD": {"starts": 86, "forms": 5, "paths": 42}, "r²SCAN": {"forms": 3, "paths": 2, "further_tops_looked_at": 7}}, "forms": [{"form": "A", "Cu_atom_farthest_off_a_site": {"height_A": 0.0, "neighbours_A": {"Cu": [2.26, 2.26, 2.35, 2.35, 2.35, 2.35, 2.38, 2.55, 2.55, 2.89, 2.89]}, "next_atom_beyond_those_A": 3.54, "Voronoi_volume_A3": 10.4, "from_the_nearest_Cu_site_A": 1.96, "Bader_charge_e": -0.12}, "host_atoms_well_off_their_sites": 1, "over_the_lowest_form_eV": {"r²SCAN": 0.0}}, {"form": "B", "Cu_atom_farthest_off_a_site": {"height_A": 0.4, "neighbours_A": {"Cu": [2.37, 2.39, 2.4, 2.45, 2.46, 2.48, 2.49, 2.52, 2.52, 2.56, 2.91]}, "next_atom_beyond_those_A": 3.38, "Voronoi_volume_A3": 11.4, "from_the_nearest_Cu_site_A": 1.52, "Bader_charge_e": -0.02}, "host_atoms_well_off_their_sites": 8, "over_the_lowest_form_eV": {"r²SCAN": 0.73}}, {"form": "C", "Cu_atom_farthest_off_a_site": {"height_A": 4.04, "neighbours_A": {"Cu": [2.13, 2.22, 2.23, 2.26, 2.28, 2.49, 2.51, 2.62, 2.69, 2.72]}, "next_atom_beyond_those_A": 3.49, "Voronoi_volume_A3": 10.2, "from_the_nearest_Cu_site_A": 1.08, "Bader_charge_e": -0.11}, "host_atoms_well_off_their_sites": 2, "over_the_lowest_form_eV": {"r²SCAN": 3.02}}], "formation_energy_eV": {"r²SCAN": 0.3, "PBEsol": 0.31, "RPBE": 0.27}, "main_hops": [{"hop": 1, "between_forms": ["A", "A"], "atoms_that_move_A": [["Cu", 2.12], ["Cu", 2.11]], "Cu_at_the_top": {"height_A": 0.37, "neighbours_A": {"Cu": [2.27, 2.3, 2.37, 2.46, 2.46, 2.48, 2.52, 2.53, 2.73]}, "next_atom_beyond_those_A": 3.02, "Voronoi_volume_A3": 11.8, "Bader_charge_e": -0.04}, "top_over_its_two_ends_eV": {"r²SCAN": [0.51, 0.51]}, "top_over_the_lowest_form_eV": {"r²SCAN": 0.51}}, {"hop": 2, "between_forms": ["A", "A"], "atoms_that_move_A": [["Cu", 2.41], ["Cu", 2.19]], "Cu_at_the_top": {"height_A": 0.0, "neighbours_A": {"Cu": [2.24, 2.24, 2.3, 2.4, 2.4, 2.54, 2.62, 2.62]}, "next_atom_beyond_those_A": 3.12, "Voronoi_volume_A3": 12.2, "Bader_charge_e": -0.0}, "top_over_its_two_ends_eV": {"r²SCAN": [0.74, 0.74]}, "top_over_the_lowest_form_eV": {"r²SCAN": 0.74}}], "lowest_route_along_[001]": {"hops_in_a_repeat": 1, "repeat_A": {"[001]": 3.58, "[1-20]": 0.0}, "highest_hop": 1, "migration_barrier_eV": {"r²SCAN": 0.51, "PBEsol": 0.5, "RPBE": 0.43}}, "lowest_route_along_[1-20]": {"hops_in_a_repeat": 1, "repeat_A": {"[001]": 1.79, "[1-20]": 4.0}, "highest_hop": 2, "migration_barrier_eV": {"r²SCAN": 0.74, "PBEsol": 0.76, "RPBE": 0.63}}}], "result": {"in the perfect crystal": {"carried_in_r²SCAN_by": "the Cu vacancy", "activation_energy_eV": {"r²SCAN": 1.96, "PBEsol": 2.07, "RPBE": 1.69}}, "along [001]": {"carried_in_r²SCAN_by": "the Cu vacancy", "activation_energy_eV": {"r²SCAN": 0.77, "PBEsol": 0.75, "RPBE": 0.61}}, "along [1-20]": {"carried_in_r²SCAN_by": "the Cu vacancy", "activation_energy_eV": {"r²SCAN": 0.8, "PBEsol": 0.77, "RPBE": 0.64}}, "easiest_direction_less_the_perfect_crystal_eV": {"r²SCAN": -1.19, "PBEsol": -1.32, "RPBE": -1.08}, "agreement": "The methods agree on the sign. In r²SCAN, PBEsol and RPBE the activation energy is lower along the boundary. They span 0.24 eV, or 18% of the largest.", "log10_rates": {"about": "The common logarithm of (kT/h) exp(−E/kT), per second, with that activation energy as E. The prefactor is assumed, and entropies and correlation are left out, so it may be off by a few powers of ten.", "at_100_C": {"easiest direction": {"r²SCAN": 2.5, "PBEsol": 2.8, "RPBE": 4.7, "spread": 2.2}, "perfect crystal": {"r²SCAN": -13.6, "PBEsol": -15.1, "RPBE": -9.9, "spread": 5.2}}, "at_400_C": {"easiest direction": {"r²SCAN": 7.4, "PBEsol": 7.5, "RPBE": 8.6, "spread": 1.2}, "perfect crystal": {"r²SCAN": -1.5, "PBEsol": -2.4, "RPBE": 0.5, "spread": 2.9}}}}, "structures": {"of": "the Cu vacancy, at the boundary, relaxed in r²SCAN", "cell_A": [[10.727, 0.0, 0.0], [3.5757, 7.9954, 0.0], [0.0, 0.0, 24.6857]], "boundary_at_z_A": 12.34, "symbols": "Cu Cu Cu Cu Cu Cu Cu Cu Cu Cu Cu Cu Cu Cu Cu Cu Cu Cu Cu Cu Cu Cu Cu Cu Cu Cu Cu Cu Cu Cu Cu Cu Cu Cu Cu Cu Cu Cu Cu Cu Cu Cu Cu Cu Cu Cu Cu Cu Cu Cu Cu Cu Cu Cu Cu Cu Cu Cu Cu Cu Cu Cu Cu Cu Cu Cu Cu Cu Cu Cu Cu Cu Cu Cu Cu Cu Cu Cu Cu Cu Cu Cu Cu Cu Cu Cu Cu Cu Cu Cu Cu Cu Cu Cu Cu Cu Cu Cu Cu Cu Cu Cu Cu Cu Cu Cu Cu Cu Cu Cu Cu Cu Cu Cu Cu Cu Cu Cu Cu Cu Cu Cu Cu Cu Cu Cu Cu Cu Cu Cu Cu Cu Cu Cu Cu Cu Cu Cu Cu Cu Cu Cu Cu Cu Cu Cu Cu Cu Cu Cu Cu Cu Cu Cu Cu Cu Cu Cu Cu Cu Cu Cu Cu Cu Cu Cu Cu Cu Cu Cu Cu Cu Cu Cu Cu Cu Cu Cu Cu", "lowest_form_A": [[-0.89, 3.9, 0.0], [0.89, 2.36, 1.13], [2.68, 0.77, 1.67], [2.68, 0.77, 23.01], [0.89, 2.36, 23.55], [2.68, 3.9, 0.0], [4.47, 2.36, 1.13], [6.26, 0.77, 1.67], [6.26, 0.77, 23.01], [4.47, 2.36, 23.55], [0.89, 7.9, 0.0], [2.68, 6.36, 1.13], [4.47, 4.77, 1.67], [4.47, 4.77, 23.01], [2.68, 6.36, 23.55], [6.26, 3.9, 0.0], [8.04, 2.36, 1.13], [9.83, 0.77, 1.67], [9.83, 0.77, 23.01], [8.04, 2.36, 23.55], [4.47, 7.9, 0.0], [6.26, 6.36, 1.13], [8.04, 4.77, 1.67], [8.04, 4.77, 23.01], [6.26, 6.36, 23.55], [8.04, 7.9, 0.0], [9.83, 6.36, 1.13], [11.62, 4.77, 1.67], [11.62, 4.77, 23.01], [9.83, 6.36, 23.55], [-0.89, 3.2, 2.57], [0.89, 1.57, 3.41], [0.89, 3.98, 4.18], [-0.89, 2.39, 5.0], [0.89, 0.78, 5.8], [0.89, 3.18, 6.61], [2.65, 1.58, 7.42], [0.89, -0.02, 8.22], [0.89, 2.37, 9.08], [2.62, 0.77, 9.86], [-0.76, 3.1, 10.88], [2.78, 0.04, 12.32], [0.9, 1.69, 12.86], [-0.85, 3.23, 13.9], [2.61, 0.84, 14.78], [0.89, 2.44, 15.57], [0.9, 0.03, 16.45], [2.65, 1.62, 17.25], [0.89, 3.22, 18.06], [0.89, 0.81, 18.88], [-0.89, 2.41, 19.68], [0.89, 4.0, 20.5], [0.89, 1.58, 21.27], [-0.89, 3.21, 22.11], [2.68, 3.2, 2.57], [4.47, 1.57, 3.41], [4.46, 3.98, 4.17], [2.67, 2.38, 4.99], [4.46, 0.79, 5.8], [4.45, 3.18, 6.59], [6.25, 1.59, 7.39], [4.44, -0.01, 8.2], [4.43, 2.4, 8.96], [6.25, 0.77, 9.77], [2.54, 3.11, 10.88], [4.47, 1.61, 11.2], [6.24, 0.08, 12.34], [4.47, 1.67, 13.46], [2.63, 3.24, 13.9], [6.25, 0.82, 14.89], [4.44, 2.45, 15.71], [4.44, 0.05, 16.47], [6.25, 1.63, 17.28], [4.45, 3.22, 18.1], [4.46, 0.82, 18.88], [2.67, 2.41, 19.69], [4.47, 4.0, 20.51], [4.47, 1.58, 21.27], [2.68, 3.21, 22.11], [0.89, 7.2, 2.57], [2.68, 5.56, 3.41], [2.68, 7.98, 4.17], [0.89, 6.39, 4.98], [2.67, 4.78, 5.81], [2.69, 7.19, 6.57], [4.46, 5.57, 7.4], [2.66, 3.97, 8.25], [2.7, 6.42, 8.96], [4.44, 4.74, 9.8], [0.88, 7.19, 10.66], [2.7, 5.61, 11.21], [4.48, 4.08, 12.34], [2.7, 5.69, 13.47], [0.88, 7.25, 14.02], [4.46, 4.81, 14.88], [2.7, 6.47, 15.72], [2.66, 4.03, 16.44], [4.46, 5.62, 17.29], [2.69, 7.23, 18.11], [2.68, 4.81, 18.88], [0.89, 6.42, 19.7], [2.68, 8.0, 20.52], [2.68, 5.58, 21.27], [0.89, 7.21, 22.12], [6.26, 3.2, 2.57], [8.05, 1.57, 3.42], [8.05, 3.98, 4.18], [6.26, 2.39, 4.99], [8.06, 0.79, 5.8], [8.06, 3.19, 6.59], [9.86, 1.58, 7.42], [8.06, -0.0, 8.21], [8.08, 2.4, 8.96], [9.89, 0.78, 9.86], [6.25, 3.19, 10.67], [8.04, 1.61, 11.2], [9.74, 0.05, 12.32], [8.04, 1.66, 13.46], [6.25, 3.25, 14.02], [9.91, 0.83, 14.77], [8.07, 2.45, 15.71], [8.07, 0.05, 16.46], [9.86, 1.62, 17.24], [8.06, 3.22, 18.09], [8.06, 0.82, 18.87], [6.26, 2.41, 19.69], [8.05, 4.0, 20.51], [8.05, 1.58, 21.27], [6.26, 3.21, 22.11], [4.47, 7.2, 2.57], [6.26, 5.56, 3.42], [6.26, 7.98, 4.17], [4.47, 6.38, 4.98], [6.26, 4.78, 5.8], [6.25, 7.18, 6.57], [8.04, 5.58, 7.4], [6.25, 3.97, 8.21], [6.24, 6.4, 8.96], [8.06, 4.73, 9.8], [4.47, 7.26, 10.79], [6.25, 5.6, 11.2], [8.03, 4.08, 12.34], [6.27, 5.65, 13.46], [4.49, 7.29, 13.88], [8.05, 4.8, 14.89], [6.24, 6.46, 15.72], [6.25, 4.02, 16.48], [8.04, 5.62, 17.29], [6.25, 7.22, 18.11], [6.26, 4.81, 18.88], [4.47, 6.41, 19.7], [6.26, 8.0, 20.52], [6.26, 5.58, 21.27], [4.47, 7.21, 22.12], [8.05, 7.2, 2.57], [9.83, 5.56, 3.42], [9.83, 7.99, 4.17], [8.05, 6.38, 4.99], [9.84, 4.78, 5.82], [9.83, 7.2, 6.58], [11.63, 5.59, 7.4], [9.86, 3.97, 8.24], [9.83, 6.4, 8.94], [11.62, 4.75, 9.81], [8.05, 7.19, 10.63], [9.81, 5.6, 11.2], [11.62, 4.28, 12.38], [9.8, 5.69, 13.47], [8.03, 7.25, 14.05], [11.62, 4.84, 14.89], [9.83, 6.46, 15.75], [9.85, 4.02, 16.45], [11.63, 5.64, 17.29], [9.83, 7.24, 18.1], [9.84, 4.82, 18.87], [8.05, 6.41, 19.7], [9.83, 8.01, 20.51], [9.84, 5.58, 21.27], [8.05, 7.21, 22.12]], "top_of_the_easiest_route_A": [[-0.89, 3.9, 0.0], [0.89, 2.36, 1.13], [2.68, 0.77, 1.67], [2.68, 0.77, 23.01], [0.89, 2.36, 23.55], [2.68, 3.9, 0.0], [4.47, 2.36, 1.13], [6.26, 0.77, 1.67], [6.26, 0.77, 23.01], [4.47, 2.36, 23.55], [0.89, 7.9, 0.0], [2.68, 6.36, 1.13], [4.47, 4.77, 1.67], [4.47, 4.77, 23.01], [2.68, 6.36, 23.55], [6.26, 3.9, 0.0], [8.04, 2.36, 1.13], [9.83, 0.77, 1.67], [9.83, 0.77, 23.01], [8.04, 2.36, 23.55], [4.47, 7.9, 0.0], [6.26, 6.36, 1.13], [8.04, 4.77, 1.67], [8.04, 4.77, 23.01], [6.26, 6.36, 23.55], [8.04, 7.9, 0.0], [9.83, 6.36, 1.13], [11.62, 4.77, 1.67], [11.62, 4.77, 23.01], [9.83, 6.36, 23.55], [-0.89, 3.18, 2.57], [0.89, 1.53, 3.41], [0.88, 3.94, 4.17], [-0.9, 2.33, 4.98], [0.89, 0.72, 5.79], [0.88, 3.1, 6.59], [2.7, 1.46, 7.4], [0.85, -0.1, 8.18], [0.9, 2.25, 8.95], [2.59, 0.67, 9.8], [0.04, 2.36, 11.17], [2.69, 0.05, 12.3], [1.04, 1.74, 13.2], [-0.81, 3.38, 13.8], [2.71, 0.91, 14.83], [0.91, 2.53, 15.61], [0.92, 0.12, 16.46], [2.68, 1.7, 17.26], [0.9, 3.28, 18.07], [0.9, 0.87, 18.87], [-0.88, 2.45, 19.69], [0.9, 4.04, 20.5], [0.9, 1.61, 21.27], [-0.89, 3.23, 22.11], [2.68, 3.19, 2.57], [4.47, 1.54, 3.42], [4.46, 3.95, 4.16], [2.67, 2.33, 4.99], [4.47, 0.7, 5.81], [4.46, 3.1, 6.56], [6.22, 1.48, 7.4], [4.51, -0.12, 8.35], [4.45, 2.3, 8.98], [6.46, 0.65, 9.89], [2.68, 2.97, 10.91], [4.48, 1.22, 11.1], [6.37, 0.43, 12.4], [4.43, 1.83, 13.33], [2.7, 3.39, 14.03], [6.25, 0.96, 14.87], [4.46, 2.54, 15.7], [4.49, 0.12, 16.45], [6.27, 1.72, 17.27], [4.47, 3.3, 18.08], [4.48, 0.88, 18.87], [2.69, 2.46, 19.68], [4.47, 4.04, 20.51], [4.48, 1.61, 21.26], [2.68, 3.23, 22.11], [0.89, 7.18, 2.57], [2.67, 5.54, 3.41], [2.67, 7.94, 4.16], [0.87, 6.33, 4.99], [2.66, 4.71, 5.79], [2.65, 7.11, 6.55], [4.44, 5.5, 7.35], [2.7, 3.86, 8.18], [2.66, 6.3, 8.91], [4.44, 4.67, 9.77], [0.63, 6.82, 11.14], [2.76, 5.59, 11.18], [4.46, 4.21, 12.39], [2.71, 5.85, 13.44], [0.9, 7.39, 13.99], [4.47, 4.94, 14.9], [2.69, 6.57, 15.72], [2.66, 4.13, 16.46], [4.48, 5.7, 17.29], [2.68, 7.29, 18.1], [2.68, 4.87, 18.87], [0.9, 6.46, 19.69], [2.68, 8.04, 20.51], [2.68, 5.61, 21.27], [0.89, 7.23, 22.11], [6.25, 3.19, 2.57], [8.03, 1.54, 3.41], [8.04, 3.94, 4.16], [6.25, 2.34, 4.98], [8.02, 0.72, 5.79], [8.04, 3.13, 6.56], [9.8, 1.5, 7.38], [8.01, -0.15, 8.18], [7.99, 2.31, 8.87], [9.7, 0.62, 9.78], [6.12, 3.08, 10.79], [8.31, 2.02, 11.17], [9.79, 0.2, 12.3], [8.07, 1.83, 13.44], [6.23, 3.36, 14.05], [9.89, 0.95, 14.81], [8.08, 2.56, 15.71], [8.05, 0.14, 16.44], [9.86, 1.7, 17.25], [8.07, 3.29, 18.09], [8.05, 0.88, 18.86], [6.26, 2.47, 19.69], [8.06, 4.04, 20.51], [8.05, 1.61, 21.26], [6.26, 3.23, 22.11], [4.47, 7.18, 2.57], [6.26, 5.54, 3.41], [6.26, 7.94, 4.17], [4.46, 6.34, 4.97], [6.26, 4.73, 5.78], [6.27, 7.11, 6.58], [8.05, 5.5, 7.43], [6.2, 3.89, 8.16], [6.2, 6.34, 8.92], [7.86, 4.64, 9.77], [4.4, 7.3, 10.71], [6.16, 5.66, 11.18], [7.84, 4.22, 12.38], [6.25, 5.79, 13.46], [4.49, 7.39, 14.0], [8.12, 4.92, 14.81], [6.29, 6.54, 15.72], [6.28, 4.12, 16.46], [8.08, 5.69, 17.26], [6.28, 7.28, 18.1], [6.28, 4.87, 18.87], [4.48, 6.46, 19.7], [6.27, 8.04, 20.51], [6.27, 5.6, 21.26], [4.47, 7.22, 22.11], [8.05, 7.18, 2.57], [9.83, 5.53, 3.41], [9.82, 7.94, 4.18], [8.05, 6.32, 4.99], [9.82, 4.7, 5.82], [9.8, 7.08, 6.63], [11.59, 5.47, 7.41], [9.83, 3.88, 8.3], [9.85, 6.24, 9.12], [11.76, 4.59, 9.79], [8.42, 6.76, 11.2], [9.8, 4.59, 11.07], [11.81, 4.28, 12.4], [9.87, 5.86, 13.14], [8.09, 7.38, 13.93], [11.6, 4.96, 14.83], [9.84, 6.54, 15.62], [9.87, 4.11, 16.42], [11.62, 5.71, 17.26], [9.84, 7.29, 18.06], [9.85, 4.87, 18.86], [8.06, 6.46, 19.68], [9.84, 8.04, 20.5], [9.84, 5.6, 21.26], [8.05, 7.23, 22.11]]}, "run_times": ["search for forms and paths on the learned potential PET-MAD, 2 runs (179 to 181 atoms): 768 to 1,593 s each on 16 vCPUs (AMD EPYC).", "r²SCAN relaxations of forms, paths and saddles in the DFT code, 17 runs (107 to 181 atoms): 63 to 3,818 s each on 8 vCPUs (AMD EPYC).", "search for forms and paths on the learned potential PET-MAD, 13 runs (107 to 181 atoms): 2 to 1,938 s each on 8 vCPUs (AMD EPYC, Intel Xeon).", "r²SCAN single point, with a search for lower electronic states, in the DFT code, 13 runs (107 to 179 atoms): 30 to 60 s each on one H200.", "PBEsol stresses of the perfect crystal, for its lattice, in the DFT code (1 atoms): 4 s on 16 vCPUs (AMD EPYC).", "PBEsol single point, with a search for lower electronic states, in the DFT code, 7 runs (179 to 181 atoms): 26 to 33 s each on one H200.", "RPBE stresses of the perfect crystal, for its lattice, in the DFT code (1 atoms): 5 s on 16 vCPUs (AMD EPYC).", "RPBE single point, with a search for lower electronic states, in the DFT code, 7 runs (179 to 181 atoms): 28 to 33 s each on one H200.", "r²SCAN single point, with a search for lower electronic states, in the DFT code, 7 runs (108 to 181 atoms): 371 to 996 s each on 16 vCPUs (AMD EPYC).", "PBEsol single point, with a search for lower electronic states, in the DFT code (180 atoms): 609 s on 16 vCPUs (AMD EPYC).", "RPBE single point, with a search for lower electronic states, in the DFT code (180 atoms): 500 s on 16 vCPUs (AMD EPYC).", "PBEsol single point, with a search for lower electronic states, in the DFT code, 5 runs (107 to 109 atoms): 311 to 353 s each on 8 vCPUs (AMD EPYC).", "RPBE single point, with a search for lower electronic states, in the DFT code, 5 runs (107 to 109 atoms): 325 to 378 s each on 8 vCPUs (AMD EPYC).", "r²SCAN single point, with a search for lower electronic states, in the DFT code (109 atoms): 38 s on one H100."]}